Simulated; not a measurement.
{"material": "Fdd2 Sr₃P₄(100) on F-43m AlSb(100)", "family": "junctions of semiconductors and insulators", "design": {"substrate": "AlSb", "film": "Sr3P4", "fit": 1}, "method": "One abrupt interface between two stoichiometric slabs in vacuum, at 0 K, with the film strained to the substrate. Indices are on the axes of each space group's standard setting. Each crystal was relaxed beforehand in r²SCAN+rVV10 in VASP. The learned potential PET-MAD ranked its faces and endings, and with D3 chose the arrangement, and but for magnetic metals and some other magnets set the film's thinning and inner displacements and each slab's far face, which DFT holds as they are. r²SCAN+rVV10 in our DFT code (PAW, 480 eV, dipole correction) relaxed up to 6 Å on each side of the interface, and the same atoms of each slab alone, for up to three pairs of endings. The values are those of the pair with the highest work of separation less the cost of its two cuts, which is the potential's less what the bare slabs gain in DFT. That pair's bare film is then compared, by its shape, with a table, made once beforehand, of the substrates that this library's calculations relaxed for the same cut of its face. Here the most like of them lies clearly above the lowest in a cell that tiles this one, of those with no more paired anions. So the film is also started from that lowest slab, strained to fit, and relaxed and run in the same way as the search's. It ends 0.15 J/m² lower, so the work of separation, the film's bare levels and the dipole are that film's. The field that carries the film's band edges to the interface in the joined cell is still fitted with the search's own film. Band edges are those of the unstrained bulk crystals in HSE06, plus any spin–orbit shift, lined up by the atoms' potentials in each slab's middle, and followed to the interface along any field there. The spin–orbit shifts of AlSb and Sr₃P₄ are from r²SCAN in VASP.", "check_against_measurements": {"summary": "The valence offsets were compared with published measurements on 103 pairs, whatever face was measured, and the conduction offsets on 40, many of them derived from measured gaps. They were 0.91 and 0.93 eV off (root mean square). Half of the valence offsets were within 0.38 eV, but 19 missed by over 1 eV, and the worst by 3.9 eV. Sorted afterwards, those with a face that is said to be made neutral by a partly filled plane, or with a warning of a field, did no better than predicting no change, and those with a gap of over 6 eV were about 1.2 eV off. The work and the dipole are unchecked. About a fifth of the library was added after this comparison: most of its magnets, ordered alloys and semimetals, every crystal of over 24 atoms, and those with Pr, Nd or a noble gas.", "properties": {"valence offset": {"bar": "missed, with a mean error in a change of 0.92 eV, against a bar of 0.35 and 1.76 for predicting no change", "least_change_taken_as_resolved": "0.95 eV"}, "conduction offset": {"bar": "missed, with a mean error in a change of 0.70 eV, against a bar of 0.35 and 1.42 for predicting no change", "least_change_taken_as_resolved": "0.95 eV"}}}, "known_limit": "Our DFT code often warns that a k-mesh, which is shifted off Γ, lacks the crystal's symmetry. For 107 bulk crystals with that warning, the HSE06 gaps were within 0.1 eV of VASP's. Its effect on the slabs is untested.", "warnings": ["Nothing tests how far the two crystals would react in time, or whether this interface could be grown. Other faces, endings or oxygen contents can give very different values."], "caution": "Some of these results are doubtful; see the notes after them.", "substrate": {"formula": "AlSb", "space_group": "F-43m", "lattice_lengths_A": [6.165, 6.165, 6.165], "face": "(100)", "cells_in_the_ending": 2, "outer_planes_before_relaxing": "Sb, Al₂ at 1.5 Å", "on_the_relaxed_bare_face": "each element's outermost atom lies at a depth of 0.0 Å for Sb and 1.4 Å for Al", "hse06_gap_eV": 1.55, "r2scan_rvv10_gap_without_spin_orbit_coupling_eV": 1.45, "spin_orbit_coupling_included": true, "bare_ionisation_energy_eV": null, "bare_electron_affinity_eV": null}, "film": {"formula": "Sr3P4", "space_group": "Fdd2", "lattice_lengths_A": [14.271, 17.356, 5.837], "face": "(100)", "cells_in_the_ending": 1, "outer_planes_before_relaxing": "P, P at 1.1 Å, Sr₃ at 2.3 Å (the cut goes through a plane of P₂, and leaves it partly filled, with P)", "on_the_relaxed_bare_face": "each element's outermost atom lies at a depth of 0.0 Å for P and 0.8 Å for Sr", "note": "The lattice lengths are the unstrained crystal's, and the bare levels the strained film's.", "hse06_gap_eV": 1.5, "r2scan_rvv10_gap_without_spin_orbit_coupling_eV": 1.08, "spin_orbit_coupling_included": true, "bare_ionisation_energy_eV": 4.84, "bare_electron_affinity_eV": 3.34}, "fit": "3 cells of Sr₃P₄(100) on 8 of AlSb(100), with [013] along [001], in 152.0 Å² and 275 atoms; the film is strained by +0.5% and −0.4% in the plane and +0.0% along its normal", "values": {"valence_offset_eV": -0.46, "conduction_offset_eV": -0.51, "work_of_separation_J_per_m2": null, "shortest_distance_across_A": 2.37, "interface_dipole_eV": null, "alignment": "staggered (type II), with the lower conduction edge in Sr₃P₄ and the higher valence edge in AlSb"}, "standard_errors": {}, "definitions": {"valence_offset_eV": "The film's valence edge less the substrate's.", "conduction_offset_eV": "The film's conduction edge less the substrate's.", "work_of_separation_J_per_m2": "The energy to part the interface into two relaxed slabs, with the film still strained.", "shortest_distance_across_A": "The shortest distance between an atom of the substrate and one of the film.", "interface_dipole_eV": "How far joining raises the film's levels against the substrate's, from where a common vacuum level puts them."}, "search": ["AlSb(100) is made neutral by a partly filled outer plane, and ends, before relaxing and in 2 cells of its face, in Sb, Al₂ at 1.5 Å", "Sr₃P₄ ends, before relaxing and in one cell of its face, in P, P at 1.1 Å, Sr₃ at 2.3 Å (the cut goes through a plane of P₂, and leaves it partly filled, with P)"], "other_endings": null, "bonding": "shortest distance across 2.37 Å (P–Al, the film's atom first); contacts within 1.17 times their covalent radii and 0.7 Å of both atoms' shortest: P–Al 2.6 per nm² at 2.37–2.43 Å, P–Sb 1.3 per nm² at 2.58–2.63 Å, Sr–Sb 5.9 per nm² at 3.08–3.80 Å, Sr–Al 1.3 per nm² at 3.46–3.66 Å", "structure": {"cell_A": [[8.719, 8.719, 0.0], [-8.719, 8.719, 0.0], [0.0, 0.0, 64.0]], "symbols": "Sb Al Al Sb Sb Al Al Sb Sb Al Al Sb Sb Al Al Sb Sb Al Al Sb Sb Al Al Sb Sb Al Al Sb Sb Al Al Sb Sb Al Al Sb Sb Al Al Sb Sb Al Al Sb Sb Al Al Sb Sb Al Al Sb Sb Al Al Sb Sb Al Al Sb Sb Al Al Sb Sb Al Al Sb Sb Al Al Sb Sb Al Al Sb Sb Al Al Sb Sb Al Al Sb Sb Al Al Sb Sb Al Al Sb Sb Al Al Sb Sb Al Al Sb Sb Al Al Sb Sb Al Al Sb Sb Al Al Sb Sb Al Al Sb Sb Al Al Sb Sb Al Al Sb Sb Al Al Sb P P Sr Sr Sr P P P P Sr Sr Sr P P P P Sr Sr Sr P P P P Sr Sr Sr P P P P Sr Sr Sr P P P P Sr Sr Sr P P P P Sr Sr Sr P P P P Sr Sr Sr P P P P Sr Sr Sr P P P P Sr Sr Sr P P P P Sr Sr Sr P P P P Sr Sr Sr P P P P Sr Sr Sr P P P P Sr Sr Sr P P P P Sr Sr Sr P P P P Sr Sr Sr P P P P Sr Sr Sr P P P P Sr Sr Sr P P P P Sr Sr Sr P P P P Sr Sr Sr P P P P Sr Sr Sr P P", "substrate_atoms": 128, "positions_from_the_learned_potential_A": [[2.08, 4.36, 6.57], [2.19, 2.81, 8.58], [6.56, 10.28, 8.58], [0.01, 2.18, 9.98], [0.02, 6.56, 9.97], [-8.7, 8.73, 11.54], [-0.02, 4.37, 11.52], [2.18, 4.36, 13.06], [-2.18, 4.36, 13.06], [-6.54, 10.9, 14.6], [-2.18, 2.18, 14.6], [0.0, 2.18, 16.15], [0.0, 6.54, 16.15], [0.0, 0.0, 17.69], [-0.0, 4.36, 17.69], [2.18, 4.36, 19.23], [-2.18, 4.36, 19.23], [-6.54, 10.9, 20.77], [-2.18, 2.18, 20.77], [0.0, 2.18, 22.31], [0.0, 6.54, 22.31], [0.0, 0.0, 23.85], [-0.0, 4.36, 23.85], [2.18, 4.36, 25.39], [-2.18, 4.36, 25.39], [2.1, 2.19, 26.99], [-2.12, 2.14, 26.96], [-0.03, 1.97, 28.66], [-0.14, 6.47, 28.64], [-8.34, 8.37, 30.17], [-0.8, 4.17, 29.98], [-3.27, 3.55, 31.09], [-2.28, 8.72, 6.57], [-2.17, 7.17, 8.58], [2.2, 14.64, 8.58], [-4.35, 6.54, 9.98], [-4.34, 10.91, 9.97], [-4.34, 4.37, 11.54], [-4.38, 8.73, 11.52], [-2.18, 8.72, 13.06], [-6.54, 8.72, 13.06], [-2.18, 6.54, 14.6], [-6.54, 6.54, 14.6], [-4.36, 6.54, 16.15], [-4.36, 10.9, 16.15], [-4.36, 4.36, 17.69], [-4.36, 8.72, 17.69], [-2.18, 8.72, 19.23], [-6.54, 8.72, 19.23], [-2.18, 6.54, 20.77], [-6.54, 6.54, 20.77], [-4.36, 6.54, 22.31], [-4.36, 10.9, 22.31], [-4.36, 4.36, 23.85], [-4.36, 8.72, 23.85], [-2.18, 8.72, 25.39], [-6.54, 8.72, 25.39], [-2.15, 6.53, 26.91], [-6.4, 6.58, 26.84], [-4.31, 6.66, 28.44], [-4.37, 10.9, 28.54], [3.39, 13.31, 29.77], [-4.16, 8.74, 30.14], [-6.13, 8.14, 31.73], [6.44, 8.72, 6.57], [6.55, 7.17, 8.58], [2.2, 5.92, 8.58], [4.37, 6.54, 9.98], [4.38, 10.91, 9.97], [-4.34, 13.08, 11.54], [4.34, 8.73, 11.52], [6.54, 8.72, 13.06], [2.18, 8.72, 13.06], [-2.18, 15.26, 14.6], [2.18, 6.54, 14.6], [4.36, 6.54, 16.15], [4.36, 10.9, 16.15], [4.36, 4.36, 17.69], [4.36, 8.72, 17.69], [6.54, 8.72, 19.23], [2.18, 8.72, 19.23], [-2.18, 15.26, 20.77], [2.18, 6.54, 20.77], [4.36, 6.54, 22.31], [4.36, 10.9, 22.31], [-4.36, 13.08, 23.85], [4.36, 8.72, 23.85], [6.54, 8.72, 25.39], [2.18, 8.72, 25.39], [6.55, 6.56, 26.91], [2.06, 6.51, 26.99], [4.34, 6.65, 28.47], [4.31, 11.01, 28.39], [-3.5, 13.15, 29.55], [3.69, 8.88, 29.75], [1.95, 8.7, 31.64], [2.08, 13.08, 6.57], [2.19, 11.53, 8.58], [-2.16, 10.28, 8.58], [0.01, 10.9, 9.98], [0.02, 15.27, 9.97], [0.02, 8.73, 11.54], [-0.02, 13.09, 11.52], [2.18, 13.08, 13.06], [-2.18, 13.08, 13.06], [2.18, 10.9, 14.6], [-2.18, 10.9, 14.6], [0.0, 10.9, 16.15], [-0.0, 15.26, 16.15], [0.0, 8.72, 17.69], [-0.0, 13.08, 17.69], [2.18, 13.08, 19.23], [-2.18, 13.08, 19.23], [2.18, 10.9, 20.77], [-2.18, 10.9, 20.77], [-0.0, 10.9, 22.31], [-0.0, 15.26, 22.31], [-0.0, 8.72, 23.85], [-0.0, 13.08, 23.85], [2.18, 13.08, 25.39], [-2.18, 13.08, 25.39], [2.12, 10.88, 26.87], [-2.21, 10.9, 26.92], [-0.02, 10.82, 28.41], [0.13, 15.29, 28.24], [-0.17, 8.76, 30.1], [0.8, 13.09, 29.56], [-1.36, 13.37, 31.13], [4.86, 5.21, 57.43], [-2.05, 8.24, 56.3], [0.56, 2.36, 55.22], [-2.87, 5.33, 56.18], [3.73, 5.17, 54.82], [6.6, 10.49, 54.06], [-5.34, 10.89, 54.08], [-0.69, 5.9, 53.65], [2.07, 3.5, 52.87], [-0.9, 3.41, 51.81], [-6.72, 9.28, 51.77], [-3.64, 12.07, 51.76], [2.05, 3.42, 50.64], [-3.64, 9.29, 50.49], [0.71, 2.02, 49.53], [-2.32, 10.69, 49.38], [0.64, 4.87, 48.25], [6.4, 10.69, 48.22], [-5.23, 10.67, 48.2], [-2.26, 4.87, 47.07], [3.4, 4.89, 46.91], [-0.96, 3.44, 45.97], [-6.62, 9.23, 45.8], [-0.87, 6.31, 44.68], [2.03, 3.42, 44.66], [-3.72, 9.22, 44.63], [-6.67, 9.24, 43.5], [-3.64, 12.19, 43.35], [0.71, 4.93, 42.39], [-2.32, 7.79, 42.24], [0.64, 1.96, 41.11], [-2.32, 4.88, 41.09], [3.49, 4.85, 41.06], [6.46, 10.69, 39.93], [-5.32, 10.71, 39.77], [-0.96, 6.35, 38.83], [2.1, 3.42, 38.66], [-0.91, 3.36, 37.55], [-6.67, 9.21, 37.58], [-3.72, 12.05, 37.5], [2.09, 3.39, 36.4], [-3.74, 9.14, 36.19], [0.73, 2.0, 35.35], [-2.41, 10.53, 35.05], [0.87, 5.1, 34.34], [-1.95, 2.01, 33.77], [-5.29, 10.52, 33.9], [-1.76, 5.0, 32.88], [-0.06, 3.69, 32.12], [-3.86, 8.12, 57.43], [-2.05, 2.42, 56.3], [0.56, 13.99, 55.22], [5.85, 8.24, 56.18], [-4.99, 8.07, 54.82], [-2.11, 13.39, 54.06], [3.38, 13.8, 54.08], [8.03, 8.81, 53.65], [2.07, 15.13, 52.87], [-0.9, 15.03, 51.81], [2.0, 12.18, 51.77], [-3.64, 6.25, 51.76], [2.05, 15.05, 50.64], [5.07, 12.19, 50.49], [0.71, 13.65, 49.53], [-2.32, 4.88, 49.38], [0.64, 16.49, 48.25], [-2.32, 13.59, 48.22], [3.49, 13.57, 48.2], [6.46, 7.78, 47.07], [-5.32, 7.8, 46.91], [-0.96, 15.07, 45.97], [2.1, 12.14, 45.8], [7.85, 9.21, 44.68], [2.03, 15.05, 44.66], [5.0, 12.13, 44.63], [2.05, 12.14, 43.5], [-3.64, 6.38, 43.35], [0.71, 16.56, 42.39], [6.4, 10.69, 42.24], [0.64, 13.59, 41.11], [6.4, 7.78, 41.09], [-5.23, 7.76, 41.06], [-2.26, 13.59, 39.93], [3.4, 13.61, 39.77], [7.76, 9.25, 38.83], [2.1, 15.04, 38.66], [-0.86, 15.01, 37.59], [2.07, 12.16, 37.5], [-3.72, 6.23, 37.47], [2.07, 15.02, 36.32], [5.02, 12.02, 35.88], [0.83, 13.59, 35.1], [-2.28, 4.86, 35.07], [0.52, 16.51, 34.12], [-2.16, 13.57, 34.14], [3.62, 13.75, 33.64], [6.09, 7.9, 32.93], [-1.12, 15.86, 31.65], [4.86, 11.02, 57.43], [-2.05, 14.05, 56.3], [0.56, 8.17, 55.22], [-2.87, 11.15, 56.18], [3.73, 10.98, 54.82], [-2.11, 7.58, 54.06], [3.38, 7.98, 54.08], [-0.69, 11.71, 53.65], [2.07, 9.31, 52.87], [-0.9, 9.22, 51.81], [2.0, 6.37, 51.77], [5.08, 9.16, 51.76], [2.05, 9.24, 50.64], [5.07, 6.38, 50.49], [0.71, 7.84, 49.53], [6.4, 7.79, 49.38], [0.64, 10.68, 48.25], [-2.32, 7.78, 48.22], [3.49, 7.76, 48.2], [-2.26, 10.69, 47.07], [3.4, 10.71, 46.91], [-0.96, 9.25, 45.97], [2.1, 6.32, 45.8], [-0.87, 12.12, 44.68], [2.03, 9.23, 44.66], [5.0, 6.32, 44.63], [2.05, 6.33, 43.5], [5.07, 9.29, 43.35], [0.71, 10.74, 42.39], [-2.32, 13.6, 42.24], [0.64, 7.77, 41.11], [-2.32, 10.69, 41.09], [3.49, 10.67, 41.06], [-2.26, 7.78, 39.93], [3.4, 7.8, 39.77], [-0.96, 12.16, 38.83], [2.1, 9.23, 38.66], [-0.91, 9.24, 37.6], [2.03, 6.34, 37.63], [5.01, 9.22, 37.53], [2.0, 9.34, 36.42], [4.98, 6.27, 36.21], [0.73, 7.89, 35.35], [6.4, 7.73, 35.22], [0.48, 10.71, 33.9], [-2.05, 7.72, 34.12], [3.55, 8.05, 34.21], [-2.43, 10.7, 32.75], [-2.16, 8.9, 31.43]], "relaxed_positions_A": [[2.08, 4.36, 6.57], [2.19, 2.81, 8.58], [6.56, 10.28, 8.58], [0.01, 2.18, 9.98], [0.02, 6.56, 9.97], [-8.7, 8.73, 11.54], [-0.02, 4.37, 11.52], [2.18, 4.36, 13.06], [-2.18, 4.36, 13.06], [-6.54, 10.9, 14.6], [-2.18, 2.18, 14.6], [0.0, 2.18, 16.15], [0.0, 6.54, 16.15], [0.0, 0.0, 17.69], [0.0, 4.36, 17.69], [2.18, 4.36, 19.23], [-2.18, 4.36, 19.23], [-6.54, 10.9, 20.77], [-2.18, 2.18, 20.77], [0.0, 2.18, 22.31], [0.0, 6.54, 22.31], [0.0, 0.0, 23.85], [0.0, 4.36, 23.85], [2.18, 4.36, 25.39], [-2.18, 4.36, 25.39], [2.25, 2.19, 27.03], [-2.04, 2.16, 26.93], [0.07, 1.98, 28.62], [-0.01, 6.48, 28.71], [-8.29, 8.4, 30.14], [-0.56, 4.1, 30.1], [-3.07, 3.72, 31.07], [-2.28, 8.72, 6.57], [-2.17, 7.17, 8.58], [2.2, 14.64, 8.58], [-4.35, 6.54, 9.98], [-4.34, 10.91, 9.97], [-4.34, 4.37, 11.54], [-4.38, 8.73, 11.52], [-2.18, 8.72, 13.06], [-6.54, 8.72, 13.06], [-2.18, 6.54, 14.6], [-6.54, 6.54, 14.6], [-4.36, 6.54, 16.15], [-4.36, 10.9, 16.15], [-4.36, 4.36, 17.69], [-4.36, 8.72, 17.69], [-2.18, 8.72, 19.23], [-6.54, 8.72, 19.23], [-2.18, 6.54, 20.77], [-6.54, 6.54, 20.77], [-4.36, 6.54, 22.31], [-4.36, 10.9, 22.31], [-4.36, 4.36, 23.85], [-4.36, 8.72, 23.85], [-2.18, 8.72, 25.39], [-6.54, 8.72, 25.39], [-2.09, 6.52, 26.94], [-6.4, 6.58, 26.82], [-4.28, 6.63, 28.38], [-4.33, 11.04, 28.7], [3.47, 13.26, 29.72], [-4.15, 8.72, 30.05], [-6.1, 7.96, 31.7], [6.44, 8.72, 6.57], [6.55, 7.17, 8.58], [2.2, 5.92, 8.58], [4.37, 6.54, 9.98], [4.38, 10.91, 9.97], [-4.34, 13.08, 11.54], [4.34, 8.73, 11.52], [6.54, 8.72, 13.06], [2.18, 8.72, 13.06], [-2.18, 15.26, 14.6], [2.18, 6.54, 14.6], [4.36, 6.54, 16.15], [4.36, 10.9, 16.15], [4.36, 4.36, 17.69], [4.36, 8.72, 17.69], [6.54, 8.72, 19.23], [2.18, 8.72, 19.23], [-2.18, 15.26, 20.77], [2.18, 6.54, 20.77], [4.36, 6.54, 22.31], [4.36, 10.9, 22.31], [-4.36, 13.08, 23.85], [4.36, 8.72, 23.85], [6.54, 8.72, 25.39], [2.18, 8.72, 25.39], [6.52, 6.55, 26.96], [2.18, 6.52, 27.02], [4.37, 6.45, 28.63], [4.42, 11.04, 28.34], [-4.13, 13.1, 30.6], [4.0, 8.85, 29.71], [2.11, 9.54, 31.37], [2.08, 13.08, 6.57], [2.19, 11.53, 8.58], [-2.16, 10.28, 8.58], [0.01, 10.9, 9.98], [0.02, 15.27, 9.97], [0.02, 8.73, 11.54], [-0.02, 13.09, 11.52], [2.18, 13.08, 13.06], [-2.18, 13.08, 13.06], [2.18, 10.9, 14.6], [-2.18, 10.9, 14.6], [0.0, 10.9, 16.15], [0.0, 15.26, 16.15], [0.0, 8.72, 17.69], [0.0, 13.08, 17.69], [2.18, 13.08, 19.23], [-2.18, 13.08, 19.23], [2.18, 10.9, 20.77], [-2.18, 10.9, 20.77], [0.0, 10.9, 22.31], [0.0, 15.26, 22.31], [0.0, 8.72, 23.85], [0.0, 13.08, 23.85], [2.18, 13.08, 25.39], [-2.18, 13.08, 25.39], [2.18, 10.88, 26.86], [-2.28, 10.93, 26.95], [-0.01, 10.94, 28.31], [0.14, 15.27, 28.25], [-0.11, 8.93, 30.0], [0.81, 13.1, 29.65], [-1.26, 13.56, 31.24], [4.51, 5.08, 57.19], [-2.39, 8.1, 56.06], [0.21, 2.23, 54.98], [-3.22, 5.2, 55.94], [3.38, 5.04, 54.58], [6.26, 10.35, 53.82], [-5.69, 10.76, 53.84], [-1.03, 5.77, 53.41], [1.72, 3.37, 52.63], [-1.25, 3.27, 51.57], [-7.07, 9.14, 51.53], [-3.99, 11.93, 51.52], [1.7, 3.29, 50.4], [-3.99, 9.16, 50.24], [0.36, 1.89, 49.29], [-2.67, 10.56, 49.14], [0.29, 4.74, 48.01], [6.05, 10.56, 47.98], [-5.58, 10.53, 47.96], [-2.61, 4.74, 46.83], [3.05, 4.76, 46.66], [-1.3, 3.31, 45.73], [-6.97, 9.1, 45.56], [-1.22, 6.17, 44.44], [1.69, 3.29, 44.41], [-4.07, 9.09, 44.38], [-7.02, 9.11, 43.26], [-3.99, 12.06, 43.11], [0.36, 4.8, 42.15], [-2.67, 7.66, 42.0], [0.29, 1.83, 40.87], [-2.67, 4.74, 40.84], [3.14, 4.72, 40.82], [6.11, 10.56, 39.69], [-5.66, 10.58, 39.53], [-1.3, 6.22, 38.59], [1.75, 3.29, 38.42], [-1.23, 3.24, 37.23], [-6.92, 9.07, 37.32], [-4.11, 11.97, 37.26], [1.63, 3.28, 36.12], [-4.08, 9.11, 35.97], [0.38, 1.68, 35.23], [-2.84, 10.52, 34.76], [1.67, 6.29, 32.12], [-1.95, 1.89, 33.48], [-5.89, 10.79, 33.45], [-1.64, 4.92, 32.91], [0.18, 3.76, 32.32], [-4.21, 7.99, 57.19], [-2.39, 2.29, 56.06], [0.21, 13.85, 54.98], [5.5, 8.11, 55.94], [-5.33, 7.94, 54.58], [-2.46, 13.26, 53.82], [3.03, 13.66, 53.84], [7.69, 8.68, 53.41], [1.72, 15.0, 52.63], [-1.25, 14.9, 51.57], [1.65, 12.05, 51.53], [-3.99, 6.12, 51.52], [1.7, 14.92, 50.4], [4.73, 12.06, 50.24], [0.36, 13.52, 49.29], [-2.67, 4.75, 49.14], [0.29, 16.36, 48.01], [-2.67, 13.46, 47.98], [3.14, 13.44, 47.96], [6.11, 7.65, 46.83], [-5.66, 7.67, 46.66], [-1.3, 14.93, 45.73], [1.75, 12.0, 45.56], [7.5, 9.08, 44.44], [1.69, 14.92, 44.41], [4.65, 12.0, 44.38], [1.7, 12.01, 43.26], [-3.99, 6.25, 43.11], [0.36, 16.42, 42.15], [6.05, 10.56, 42.0], [0.29, 13.46, 40.87], [6.05, 7.65, 40.84], [-5.58, 7.63, 40.82], [-2.61, 13.46, 39.69], [3.05, 13.48, 39.53], [7.41, 9.12, 38.59], [1.75, 14.91, 38.42], [-1.18, 14.88, 37.3], [1.77, 12.04, 37.22], [-4.04, 6.15, 37.24], [1.76, 14.88, 36.09], [4.62, 11.7, 35.42], [0.45, 13.48, 34.92], [-2.73, 4.68, 34.88], [0.2, 16.22, 33.75], [-2.95, 13.54, 33.82], [3.16, 13.44, 33.36], [5.73, 7.81, 32.68], [-1.57, 16.12, 31.11], [4.51, 10.89, 57.19], [-2.39, 13.92, 56.06], [0.21, 8.04, 54.98], [-3.22, 11.02, 55.94], [3.38, 10.85, 54.58], [-2.46, 7.45, 53.82], [3.03, 7.85, 53.84], [-1.03, 11.58, 53.41], [1.72, 9.18, 52.63], [-1.25, 9.09, 51.57], [1.65, 6.24, 51.53], [4.73, 9.03, 51.52], [1.7, 9.11, 50.4], [4.73, 6.25, 50.24], [0.36, 7.71, 49.29], [6.05, 7.66, 49.14], [0.29, 10.55, 48.01], [-2.67, 7.65, 47.98], [3.14, 7.63, 47.96], [-2.61, 10.56, 46.83], [3.05, 10.58, 46.66], [-1.3, 9.12, 45.73], [1.75, 6.19, 45.56], [-1.22, 11.99, 44.44], [1.69, 9.1, 44.41], [4.65, 6.19, 44.38], [1.7, 6.2, 43.26], [4.73, 9.16, 43.11], [0.36, 10.61, 42.15], [-2.67, 13.47, 42.0], [0.29, 7.64, 40.87], [-2.67, 10.56, 40.84], [3.14, 10.53, 40.82], [-2.61, 7.65, 39.69], [3.05, 7.67, 39.53], [-1.3, 12.03, 38.59], [1.75, 9.1, 38.42], [-1.25, 9.12, 37.3], [1.69, 6.24, 37.11], [4.68, 9.13, 37.39], [1.55, 9.3, 36.17], [4.66, 6.42, 36.0], [0.51, 7.86, 34.85], [6.17, 7.7, 35.0], [-0.05, 10.71, 33.57], [-2.53, 7.6, 33.89], [3.52, 8.9, 34.13], [-2.93, 10.61, 32.49], [-2.11, 8.87, 31.31]], "largest_force_eV_per_A": 0.059}, "notes_on_the_results": {"warnings": ["Alone, the slab of AlSb has states deep in its gap, as a face that isn't fully reconstructed does. Its bare levels, the dipole and the work may therefore be far from a real surface's, and so may the line-up where the crystals hardly bond.", "Alone, the slab of Sr₃P₄ has states deep in its gap, as a face that isn't fully reconstructed does. Its bare levels, the dipole and the work may therefore be far from a real surface's, and so may the line-up where the crystals hardly bond.", "The joined cell has rearranged, moving an atom of Sb in AlSb by 1.2 Å and an atom of Sr in Sr₃P₄ by 2.6 Å, and another search could end elsewhere.", "The crystals have begun to react or mix, and the values include that. These atoms have lost at least half of their shortest bonds to their own crystal, and are bonded to the other: 1 Sr of Sr₃P₄ (from P to Sb).", "Alone, the slab of AlSb has rearranged, moving an atom of Sb by 1.7 Å. Its bare levels are that slab's, and the work is measured against it.", "Alone, the slab of Sr₃P₄ has rearranged, moving an atom of P by 2.8 Å. Its bare levels are that slab's, and the work is measured against it.", "The joined cell is the search's own, and wasn't started again from the lower bare film, so it may not be the lowest. A lower one would have a higher work, and could have another line-up and dipole.", "The comparison with measurements had each search's own bare slabs and joined cell, so it doesn't test a work that is found this way."], "why_null": "Values of bare_ionisation_energy_eV, bare_electron_affinity_eV, work_of_separation_J_per_m2, interface_dipole_eV and other_endings that aren't known to be sound are left out."}, "run_times": ["structure search with the learned potential PET-MAD and D3 (275 atoms): 774 s on 16 vCPUs (AMD EPYC).", "r²SCAN+rVV10 potentials and edges of a bulk crystal in our DFT code, 2 runs (2 to 14 atoms): 8 s each on 16 vCPUs (AMD EPYC).", "HSE06 band edges of a bulk crystal in our DFT code, 2 runs (2 to 14 atoms): 15 to 17 s each on 16 vCPUs (AMD EPYC).", "r²SCAN+rVV10 relaxation of a slab in our DFT code, 7 runs (128 to 275 atoms): 270 to 3,746 s each on 16 vCPUs (AMD EPYC, Intel Xeon).", "r²SCAN+rVV10 single point of a slab in our DFT code, 5 runs (128 to 275 atoms): 68 to 632 s each on 16 vCPUs (AMD EPYC).", "r²SCAN+rVV10 relaxation of the film that starts from the table's slab in our DFT code (147 atoms): 144 s on 16 vCPUs (Intel Xeon).", "r²SCAN+rVV10 single point of the film that starts from the table's slab in our DFT code (147 atoms): 241 s on 16 vCPUs (Intel Xeon).", "HSE06 band edges of AlSb, at listed points and over the zone, in our DFT code (2 atoms): 10 s on 16 vCPUs (AMD EPYC).", "HSE06 band edges of Sr₃P₄, at listed points and over the zone, in our DFT code (14 atoms): 28 s on 16 vCPUs (AMD EPYC)."]}